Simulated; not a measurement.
{"formula": "Fr3NbTeS3", "space_group": "R3m", "property": "relaxed structure and formation energy", "method": {"name": "r²SCAN+rVV10", "program": "dft", "known_error": "On compounds with a large volume per atom in our tests, it missed measured formation enthalpies by 0.06 eV per atom and volumes by 1.7% on average."}, "notes": ["The values with spin–orbit coupling rest on a further run, with no atom moved. All the others leave it out.", "The hull is built from a list of measured and predicted phases of these elements, in the same method. Most of those were relaxed by a learned potential and then loosely by DFT, which in a few left the potential's cell as it was.", "Our list of phases has no other structure of this formula, so none was compared.", "Nearly all the compounds of Fr from which the hull is built are copies of like elements' compounds, so a missing competing phase is likelier than usual.", "Francium has no stable isotope, so this crystal is radioactive.", "The gap in r²SCAN+rVV10 is typically 20 to 30% too narrow, by our tests.", "With spin–orbit coupling a gap in r²SCAN+rVV10 is usually too narrow, so it needn't be nearer the real one than the gap without."], "values": {"formation_energy_eV_per_atom": -1.301, "energy_above_hull_meV_per_atom": 45, "band_gap_eV": 2.43, "gap_is_direct": false, "least_direct_gap_eV": 2.48, "density_g_per_cm3": 5.16, "volume_Å3_per_atom": 39.64, "magnetic_order": "none", "formation_energy_with_spin_orbit_eV_per_atom": -1.303, "band_gap_with_spin_orbit_eV": 2.26, "least_direct_gap_with_spin_orbit_eV": 2.31, "dimensions_of_bonding": 3, "is_polar": true, "nearest_neighbours_Å": {"Nb–S": 2.27, "Nb–Te": 2.68, "Fr–S": 3.62}, "neighbours": {"Fr": "5 S (2 at 3.62, 1 at 3.64 and 2 at 4.05 Å) and 2 Te at 3.73 and 3.87 Å", "Nb": "3 S at 2.27 Å and 1 Te at 2.68 Å [NbS₃Te tetrahedron]", "Te": "1 Nb at 2.68 Å and 6 Fr (3 at 3.73 and 3 at 3.87 Å)", "S": "1 Nb at 2.27 Å and 5 Fr (2 at 3.62, 1 at 3.64 and 2 at 4.05 Å)"}, "lowest_mixture_of_other_formulas": [{"formula": "Fr3NbS4", "space_group": "Pnma", "share_of_atoms": 0.625, "formation_energy_eV_per_atom": -1.467, "structure_is_by_analogy": true}, {"formula": "Fr2Te2", "space_group": "Pbam", "share_of_atoms": 0.227, "formation_energy_eV_per_atom": -1.03, "structure_is_by_analogy": true}, {"formula": "FrNb6S8", "space_group": "P-3", "share_of_atoms": 0.117, "formation_energy_eV_per_atom": -1.363, "structure_is_by_analogy": true}, {"formula": "Fr5Te3", "space_group": "I4/m", "share_of_atoms": 0.031, "formation_energy_eV_per_atom": -1.146, "structure_is_by_analogy": true}], "energy_above_that_mixture_meV_per_atom": 45}, "structure": {"cell": {"a": 11.124, "c": 8.878}, "sites": [["Fr", "9b", 0.1402, 0.8598, 0], ["Nb", "3a", 0, 0, 0.6139], ["Te", "3a", 0, 0, 0.3116], ["S", "9b", 0.2228, 0.7772, 0.3682]], "relaxed_in": "r²SCAN+rVV10", "before_relaxation": {"source": "a guess, made by putting other elements into another crystal's structure, with its cell estimated from like compounds, by learned potentials and a fit to DFT's volumes", "space_group": "R3m", "cell": {"a": 12.033, "c": 8.036}, "sites": [["Fr", "9b", 0.1502, 0.8498, 0], ["Nb", "3a", 0, 0, 0.6289], ["Te", "3a", 0, 0, 0.292], ["S", "9b", 0.2293, 0.7707, 0.3926]]}}, "notes_on_the_results": {"notes": ["DFT reaches this structure both by itself and after a learned potential has taken the relaxation's first steps. No distortion of lower symmetry was looked for, except any that an order of spins or orbitals brings, so the crystal may be unstable against one.", "The formation energy is relative to bcc Fr (a calculated form, as the solid has never been made), bcc Nb, trigonal Te and orthorhombic S₈.", "No moments survive from a start with parallel spins.", "The band gap is indirect, from Γ to the zone-boundary point k = (0, 1, 0.5). The least direct gap lies at the zone-boundary point k = (0, 1, 0.5). Here k is in the reciprocal axes of the conventional cell."]}, "run_times": {"relaxation_and_ground_state": ["The learned potential PET-MAD, first guess at the structure, which DFT may not use (8 atoms): 12 s on 4 vCPUs (AMD EPYC).", "r²SCAN+rVV10 single point, 3 runs (8 atoms): from 33 s (3×3×3 k-mesh) to 86 s (28 k-points, spin-polarised) on 4 vCPUs (Intel Xeon), summing to 3.3 min.", "r²SCAN+rVV10 relaxation, 3 runs (8 atoms): from 45 s (3×3×3 k-mesh, 2 steps) to 5.8 min (28 k-points, 12 steps) on 4 vCPUs (Intel Xeon), summing to 11 min.", "r²SCAN+rVV10 relaxation (8 atoms, 175 k-points, 2 steps): 36 s on 16 vCPUs (Intel Xeon).", "r²SCAN+rVV10 single point with band energies, 3 runs (8 atoms, 28 k-points): from 41 s (bands at 7 k-points) to 68 s (bands at 40 k-points) on 4 vCPUs (Intel Xeon), summing to 2.5 min.", "r²SCAN+rVV10+SOC single point with band energies, 2 runs (8 atoms, 3×3×3 k-mesh): 59 s (bands at 10 k-points) and 3.5 min (with a search for the band edges over many further k-points) on 16 vCPUs (Intel Xeon).", "Together these used 2.5 vCPU-hours."]}}